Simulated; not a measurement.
{"formula": "Ba6Cu2Sn7", "space_group": "C2/m", "property": "Bader charges", "method": {"name": "r²SCAN, with Bader's analysis of the density", "program": "our DFT code", "known_error": "In our tests on over 100 crystals, our DFT code's and VASP's mean charges of an element differed by 0.01 e in the median, and by about 0.3 e at most, in perchlorates, where our DFT code's match a calculation with all the electrons."}, "notes": ["Sites are numbered by element in the order of the structure's list, and are given only where an element's atoms differ by 0.05 e or more.", "A Bader charge is not an oxidation state: in a salt it's usually smaller, and in an alloy it also counts how the atoms share the space.", "Our own script averages the atoms' charges, and gives any maximum of the density on a bond between two like atoms of a non-metal or metalloid to those atoms.", "Electrons between the atoms, as in an electride, count as an atom's unless the density has a maximum there.", "The values leave out spin–orbit coupling."], "structure": {"cell": {"a": 15.13, "b": 5.024, "c": 13.272, "beta": 90.72}, "sites": [["Ba", "4i", 0.1915, 0, 0.8014], ["Ba", "4i", 0.3592, 0, 0.4984], ["Ba", "4i", 0.4705, 0, 0.8023], ["Cu", "4i", 0.1647, 0, 0.0969], ["Sn", "2a", 0, 0, 0], ["Sn", "4i", 0.0062, 0, 0.6106], ["Sn", "4i", 0.1733, 0, 0.3077], ["Sn", "4i", 0.3342, 0, 0.014]], "relaxed_in": "r²SCAN", "starting_structure": "a guess, made by putting other elements into another crystal's structure, and relaxing or resizing it with learned potentials"}, "values": {"mean_charges_e": {"Ba": 1.18, "Cu": -0.34, "Sn": -0.92}, "charges_of_unlike_sites_e": {"Sn1": -0.63, "Sn2": -1.1, "Sn3": -1.2, "Sn4": -0.6}, "mean_basin_volumes_Å3": {"Ba": 30.6, "Cu": 19.5, "Sn": 40.2}}, "ground_state": {"method": "r²SCAN", "program": "our DFT code", "energy_above_hull_meV_per_atom": 91, "magnetic_order": "none"}, "run_times": {"this_property": ["Our DFT code, r²SCAN single point with Bader charges (15 atoms, 192 k-points): 35 s on 16 vCPUs (Intel Xeon)."]}}